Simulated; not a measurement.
{"material": "P-3m1 Sb₂Te(0001) on R-3 CaPtF₆(01-12)", "family": "metals on semiconductors and insulators", "design": {"substrate": "CaPtF6", "film": "Sb2Te", "fit": 1}, "method": "One abrupt interface between two stoichiometric slabs in vacuum, at 0 K, with the film strained to the substrate. Indices are on the axes of each space group's standard setting. Each crystal was relaxed beforehand in r²SCAN+rVV10 in VASP. The learned potential PET-MAD ranked its faces and endings, and with D3 chose the arrangement, and but for magnetic metals and some other magnets set the film's thinning and inner displacements and each slab's far face, which DFT holds as they are. r²SCAN+rVV10 in our DFT code (PAW, 480 eV, dipole correction) relaxed up to 6 Å on each side of the interface, and the same atoms of each slab alone, for up to three pairs of endings. The values are those of the pair with the highest work of separation less the cost of its two cuts, which is the potential's less what the bare slabs gain in DFT. Band edges are those of the unstrained bulk crystals in HSE06, plus any spin–orbit shift from r²SCAN in VASP, lined up by the atoms' potentials in each slab's middle, and followed to the interface along any field there.", "check_against_measurements": {"summary": "The barriers were compared with published measurements on 249 pairs, whatever face was measured and with a pair's two barriers related by its measured gap, and were 0.45 eV off for electrons and 0.53 for holes (root mean square), with the largest misses on wide gaps. Their differences between two substrates under one metal beat predicting none, though for electrons only narrowly without the gaps of over 5 eV, but those between two metals on one substrate didn't: they were 0.44 eV off against 0.38, though 70% of those measured at 0.2 eV or more had the right sign. The works were compared with those of 62 pairs, mostly from liquid drops on ceramics or glass and then raised by 28% (the median by which the solid metals' calculated surface energies exceed their liquids' measured surface tensions), and were 0.76 J/m² too high on average, most of all on nitrides, SiC and diamond, and their differences were worse than predicting none (1.04 against 0.54 J/m²). The dipole is unchecked. Where two metals' barriers were calculated to differ by 0.65 eV or more, the measured difference was typically a third of that, so a ranking of metals is the calculation's, and may not hold in real contacts. The 25 electron barriers that were calculated at 0.6 eV or less, with 1.5 eV or more for holes, were 0.5 eV too low on average. About a fifth of the library was added after this comparison: most of its magnets, ordered alloys and semimetals, every crystal of over 24 atoms, and those with Pr, Nd or a noble gas. Eleven electron barriers with those metals, seven of them Cr's, were then 0.77 eV off, or 0.43 without Cr on BN, which was 2.2 eV too low. Three more were stopped unfinished.", "properties": {"electron barrier": {"bar": "missed, with an error in a change of substrate of 0.63 eV, against a bar of 0.40 and 1.31 for predicting no change", "least_change_taken_as_resolved": "0.65 eV"}, "hole barrier": {"bar": "missed, with an error in a change of substrate of 0.80 eV, against a bar of 0.40 and 1.71 for predicting no change", "least_change_taken_as_resolved": "0.8 eV"}}, "failed": {"a barrier's change between two metals on one substrate": "an error of 0.44 eV, against a bar of 0.40 and 0.38 for predicting no change", "work of separation": "an error in a change of 1.04 J/m², against a bar of 0.45 and 0.54 for predicting no change"}}, "known_limit": "Against measurements of liquid metals on crystals with a gap, this method's works of separation did worse than predicting no change. They are those of ideal, clean faces, and can be many times the measured ones, above all on diamond, SiC and nitrides. Our DFT code often warns that a k-mesh, which is shifted off Γ, lacks the crystal's symmetry. For 107 bulk crystals with that warning, the HSE06 gaps were within 0.1 eV of VASP's. Its effect on the slabs is untested.", "warnings": ["Nothing tests how far the two crystals would react in time, or whether this interface could be grown. Other faces, endings or oxygen contents can give very different values."], "caution": "Some of these results are doubtful; see the notes after them.", "substrate": {"formula": "CaPtF6", "space_group": "R-3", "lattice_lengths_A": [5.068, 5.068, 14.946], "face": "(01-12)", "cells_in_the_ending": 1, "outer_planes_before_relaxing": "F, F₂ at 1.1 Å, CaPt at 1.7 Å, F₂ at 2.4 Å", "on_the_relaxed_bare_face": "each element's outermost atom lies at a depth of 0.0 Å for F, 1.3 Å for Pt and 1.4 Å for Ca", "hse06_gap_eV": 4.65, "r2scan_rvv10_gap_without_spin_orbit_coupling_eV": 3.16, "spin_orbit_coupling_included": true, "bare_ionisation_energy_eV": 8.86, "bare_electron_affinity_eV": 4.22}, "film": {"formula": "Sb2Te", "space_group": "P-3m1", "lattice_lengths_A": [4.316, 4.316, 17.768], "face": "(0001)", "cells_in_the_ending": 1, "outer_planes_before_relaxing": "Sb, Sb at 1.5 Å", "on_the_relaxed_bare_face": "each element's outermost atom lies at a depth of 0.0 Å for Sb and 7.7 Å for Te", "note": "The lattice lengths are the unstrained crystal's, and the bare levels the strained film's.", "bare_work_function_eV": 4.54}, "fit": "7 cells of Sb₂Te(0001) on 4 of CaPtF₆(01-12), with [1-540] along [01-1-1], in 117.1 Å² and 223 atoms; the film is strained by +2.5% and +1.2% in the plane and −2.6% along its normal", "values": {"electron_barrier_eV": 0.84, "hole_barrier_eV": 3.81, "work_of_separation_J_per_m2": 0.18, "shortest_distance_across_A": 2.85, "interface_dipole_eV": -0.52}, "standard_errors": {"work_of_separation_J_per_m2": 0.01, "electron_barrier_eV": 0.08, "hole_barrier_eV": 0.08, "interface_dipole_eV": 0.14, "shortest_distance_across_A": 0.05}, "definitions": {"electron_barrier_eV": "The substrate's conduction edge less the Fermi level.", "hole_barrier_eV": "The Fermi level less the substrate's valence edge.", "work_of_separation_J_per_m2": "The energy to part the interface into two relaxed slabs, with the film still strained.", "shortest_distance_across_A": "The shortest distance between an atom of the substrate and one of the film.", "interface_dipole_eV": "How far joining raises the film's levels against the substrate's, from where a common vacuum level puts them.", "standard_errors": "Rough allowances for tied endings, a field in a slab, charge in r²SCAN's bands or a semimetal's gap on the k-mesh. They aren't statistical, and leave out the method's own error."}, "search": ["the learned potential PET-MAD, with D3's dispersion, relaxed 64 placings of 2 pairs of endings, and has a work of separation of 0.65 J/m² for this one", "CaPtF₆ ends, before relaxing and in one cell of its face, in F, F₂ at 1.1 Å, CaPt at 1.7 Å, F₂ at 2.4 Å", "Sb₂Te ends, before relaxing and in one cell of its face, in Sb, Sb at 1.5 Å"], "other_endings": ["in the same DFT with Sb₂Te ending in Te, Sb at 1.7 Å, which ranks 0.02 J/m² behind: electron barrier 0.72 eV, hole barrier 3.92 eV, dipole −0.27 eV and work of separation 0.17 J/m², with a bare work function of 4.67 eV for Sb₂Te and Te–F nearest across (its joined cell's furthest atom, of F, moved 1.00 Å; less sure, for a rearranged bare slab)", "another pair of endings ties with the first, in this ranking or in the potential's alone, so its values could have come first"], "bonding": "shortest distance across 2.85 Å (Sb–F, the film's atom first); contacts within 1.17 times their covalent radii and 0.7 Å of both atoms' shortest: none", "structure": {"cell_A": [[0.0, 11.555, 0.0], [-10.135, -5.777, 0.0], [0.0, 0.0, 50.4]], "symbols": "F F F Ca Pt F F F F F F Ca Pt F F F F F F Ca Pt F F F F F F Ca Pt F F F F F F Ca Pt F F F F F F Ca Pt F F F F F F Ca Pt F F F F F F Ca Pt F F F F F F Ca Pt F F F F F F Ca Pt F F F F F F Ca Pt F F F F F F Ca Pt F F F F F F Ca Pt F F F F F F Ca Pt F F F F F F Ca Pt F F F F F F Ca Pt F F F F F F Ca Pt F F F F F F Ca Pt F F F F F F Ca Pt F F F F F F Ca Pt F F F Te Sb Te Sb Te Sb Sb Sb Sb Te Sb Te Sb Te Sb Sb Sb Sb Te Sb Te Sb Te Sb Sb Sb Sb Te Sb Te Sb Te Sb Sb Sb Sb Te Sb Te Sb Te Sb Sb Sb Sb Te Sb Te Sb Te Sb Sb Sb Sb Te Sb Te Sb Te Sb Sb Sb Sb", "substrate_atoms": 160, "positions_from_the_learned_potential_A": [[-1.6, 0.22, 7.55], [-4.0, 0.81, 8.62], [-3.18, 3.91, 8.57], [-4.93, 2.68, 9.34], [-2.44, 5.6, 9.21], [-1.72, 1.51, 9.86], [-0.89, 4.61, 9.8], [-3.29, 5.18, 10.95], [-4.18, 2.33, 11.38], [-1.55, 2.97, 12.41], [-0.71, 0.3, 12.45], [-2.53, 4.89, 13.08], [-5.07, 2.0, 13.08], [-4.36, 3.7, 13.69], [-3.5, 1.04, 13.74], [-0.86, 1.67, 14.79], [-1.68, 4.55, 15.14], [-4.1, 5.18, 16.2], [-3.24, 2.52, 16.24], [-5.07, 1.33, 16.86], [-2.53, 4.22, 16.86], [-1.83, 0.15, 17.48], [-0.97, 3.27, 17.52], [-3.39, 3.89, 18.58], [-4.21, 1.0, 18.93], [-1.56, 1.62, 19.98], [-0.71, 4.74, 20.03], [-2.53, 3.54, 20.59], [-5.1, 0.67, 20.63], [-4.37, 2.36, 21.31], [-3.57, 5.45, 21.48], [-0.84, 0.35, 22.39], [-1.91, 3.27, 22.82], [-3.23, 4.28, 24.98], [-2.66, 1.45, 24.75], [-4.28, 0.31, 23.74], [-1.65, 3.13, 24.75], [-0.66, 4.8, 24.87], [-0.08, 1.99, 24.6], [-1.45, 3.02, 26.69], [-1.6, 6.0, 7.55], [-4.0, 6.59, 8.62], [-3.18, 9.69, 8.57], [-4.93, 8.46, 9.34], [-2.44, -0.18, 9.21], [-1.72, 7.29, 9.86], [-0.89, 10.38, 9.8], [-3.29, -0.59, 10.95], [-4.18, 8.1, 11.38], [-1.55, 8.74, 12.41], [-0.71, 6.08, 12.45], [-2.53, -0.89, 13.08], [-5.07, 7.78, 13.08], [-4.36, -2.07, 13.69], [-3.5, 6.82, 13.74], [-0.86, 7.44, 14.79], [-1.68, 10.33, 15.14], [-4.1, -0.6, 16.2], [-3.24, 8.29, 16.24], [-5.07, 7.11, 16.86], [-2.53, 10.0, 16.86], [-1.83, 5.93, 17.48], [-0.97, 9.04, 17.52], [-3.39, -1.89, 18.58], [-4.21, 6.78, 18.93], [-1.56, 7.4, 19.98], [-0.71, 10.52, 20.03], [-2.53, 9.34, 20.61], [-5.08, 6.44, 20.64], [-4.27, 8.08, 21.35], [-3.56, -0.28, 21.47], [-0.9, 6.08, 22.33], [-1.26, 9.04, 22.58], [-3.33, -1.69, 24.0], [-2.51, 7.14, 24.14], [-4.26, 5.92, 23.8], [-1.72, 8.88, 24.47], [-0.88, 10.59, 24.86], [-0.11, 7.86, 24.91], [-2.25, 8.73, 26.33], [-6.67, 6.0, 7.55], [-9.07, -4.97, 8.62], [-8.25, -1.86, 8.57], [-9.99, -3.09, 9.34], [-7.51, -0.18, 9.21], [-6.79, 7.29, 9.86], [-5.95, -1.17, 9.8], [-8.35, -0.59, 10.95], [-9.25, -3.45, 11.38], [-6.61, -2.81, 12.41], [-5.78, 6.08, 12.45], [-7.6, -0.89, 13.08], [-10.14, -3.78, 13.08], [-9.43, -2.07, 13.69], [-8.57, -4.73, 13.74], [-5.92, 7.44, 14.79], [-6.75, -1.22, 15.14], [-9.17, -0.6, 16.2], [-8.31, -3.26, 16.24], [-10.14, -4.44, 16.86], [-7.6, -1.56, 16.86], [-6.89, 5.93, 17.48], [-6.04, -2.51, 17.52], [-8.46, -1.89, 18.58], [-9.28, -4.78, 18.93], [-6.63, 7.4, 19.98], [-5.78, -1.04, 20.03], [-7.6, -2.23, 20.6], [-0.01, 0.67, 20.64], [-9.41, -3.42, 21.33], [-8.64, -0.32, 21.47], [-5.96, 6.08, 22.35], [-6.46, -2.54, 22.6], [-8.28, -1.55, 24.27], [-7.64, -4.33, 24.28], [-9.23, 5.75, 23.83], [-6.7, -2.64, 24.53], [-5.76, -0.96, 24.88], [-5.11, 7.79, 24.82], [-7.0, -2.7, 26.46], [-6.67, 0.22, 7.55], [-9.07, 0.81, 8.62], [-8.25, 3.91, 8.57], [-9.99, 2.68, 9.34], [-7.51, 5.6, 9.21], [-6.79, 1.51, 9.86], [-5.95, 4.61, 9.8], [-8.35, 5.18, 10.95], [-9.25, 2.33, 11.38], [-6.61, 2.97, 12.41], [-5.78, 0.3, 12.45], [-7.6, 4.89, 13.08], [-10.14, 2.0, 13.08], [-9.43, 3.7, 13.69], [-8.57, 1.04, 13.74], [-5.92, 1.67, 14.79], [-6.75, 4.55, 15.14], [-9.17, 5.18, 16.2], [-8.31, 2.52, 16.24], [-10.14, 1.33, 16.86], [-7.6, 4.22, 16.86], [-6.89, 0.15, 17.48], [-6.04, 3.27, 17.52], [-8.46, 3.89, 18.58], [-9.28, 1.0, 18.93], [-6.63, 1.62, 19.98], [-5.78, 4.74, 20.03], [-7.61, 3.57, 20.58], [-0.01, 6.43, 20.63], [-9.3, 2.27, 21.37], [-8.62, 5.5, 21.44], [-6.03, 0.35, 22.32], [-7.52, 3.77, 23.0], [-8.36, 4.16, 25.44], [-7.57, 1.46, 24.57], [-9.32, 0.34, 23.76], [-6.77, 3.23, 24.74], [-5.94, 4.97, 24.96], [-5.16, 2.42, 24.01], [-6.08, 2.68, 26.48], [-4.38, 6.61, 42.85], [-6.79, 7.42, 41.21], [-6.3, 4.93, 39.28], [-4.36, 6.57, 37.39], [-6.77, 7.39, 35.74], [-6.29, 4.92, 33.28], [-4.35, 6.57, 31.81], [-6.76, 7.44, 29.56], [-6.29, 4.96, 28.09], [-7.28, -1.65, 42.85], [-9.68, -0.83, 41.21], [-9.19, -3.32, 39.28], [-7.26, -1.69, 37.39], [-9.67, -0.87, 35.74], [-9.19, -3.33, 33.28], [-7.25, -1.69, 31.8], [-9.67, -0.87, 29.46], [-9.16, -3.38, 28.01], [-2.93, -0.82, 42.85], [-5.34, -0.01, 41.21], [-4.85, -2.5, 39.28], [-2.91, -0.86, 37.39], [-5.32, -0.04, 35.74], [-4.84, -2.5, 33.28], [-2.9, -0.86, 31.81], [-5.34, -0.05, 29.5], [-4.8, -2.54, 28.04], [-0.04, 7.43, 42.85], [-2.44, 8.25, 41.21], [-1.95, 5.76, 39.28], [-0.02, 7.39, 37.39], [-2.43, 8.21, 35.74], [-1.95, 5.75, 33.28], [-0.03, 7.39, 31.8], [-2.38, 8.21, 29.53], [-1.92, 5.77, 27.98], [-5.83, 2.48, 42.85], [-8.24, 3.29, 41.21], [-7.75, 0.81, 39.28], [-5.81, 2.44, 37.39], [-8.22, 3.26, 35.74], [-7.74, 0.8, 33.28], [-5.82, 2.43, 31.8], [-8.18, 3.27, 29.54], [-7.73, 0.8, 28.01], [-1.49, 3.3, 42.85], [-3.89, 4.12, 41.21], [-3.4, 1.63, 39.28], [-1.46, 3.26, 37.39], [-3.87, 4.09, 35.74], [-3.4, 1.62, 33.28], [-1.47, 3.26, 31.8], [-3.84, 4.11, 29.49], [-3.4, 1.6, 28.03], [-8.72, 5.78, 42.85], [-1.0, 0.82, 41.21], [-0.51, 9.88, 39.28], [-8.7, 5.74, 37.39], [-0.98, 0.78, 35.74], [-0.5, 9.88, 33.28], [-8.7, 5.75, 31.82], [-0.99, 0.79, 29.52], [-0.46, 9.85, 28.06]], "relaxed_positions_A": [[-1.6, 0.22, 7.55], [-4.0, 0.81, 8.62], [-3.18, 3.91, 8.57], [-4.93, 2.68, 9.34], [-2.44, 5.6, 9.21], [-1.72, 1.51, 9.86], [-0.89, 4.61, 9.8], [-3.29, 5.18, 10.95], [-4.18, 2.33, 11.38], [-1.55, 2.97, 12.41], [-0.71, 0.3, 12.45], [-2.53, 4.89, 13.08], [-5.07, 2.0, 13.08], [-4.36, 3.7, 13.69], [-3.5, 1.04, 13.74], [-0.86, 1.67, 14.79], [-1.68, 4.55, 15.14], [-4.1, 5.18, 16.2], [-3.24, 2.52, 16.24], [-5.07, 1.33, 16.86], [-2.53, 4.22, 16.86], [-1.83, 0.15, 17.48], [-0.97, 3.27, 17.52], [-3.39, 3.89, 18.58], [-4.21, 1.0, 18.93], [-1.56, 1.62, 19.98], [-0.71, 4.74, 20.03], [-2.5, 3.54, 20.65], [-5.07, 0.66, 20.65], [-4.33, 2.35, 21.31], [-3.51, 5.35, 21.59], [-0.8, 0.36, 22.39], [-1.73, 3.19, 22.75], [-3.17, 4.17, 24.85], [-2.58, 1.39, 24.63], [-4.29, 0.27, 23.82], [-1.58, 3.06, 24.7], [-0.61, 4.73, 24.84], [0.01, 1.93, 24.6], [-1.46, 2.96, 26.62], [-1.6, 6.0, 7.55], [-4.0, 6.59, 8.62], [-3.18, 9.69, 8.57], [-4.93, 8.46, 9.34], [-2.44, -0.18, 9.21], [-1.72, 7.29, 9.86], [-0.89, 10.38, 9.8], [-3.29, -0.59, 10.95], [-4.18, 8.1, 11.38], [-1.55, 8.74, 12.41], [-0.71, 6.08, 12.45], [-2.53, -0.89, 13.08], [-5.07, 7.78, 13.08], [-4.36, -2.07, 13.69], [-3.5, 6.82, 13.74], [-0.86, 7.44, 14.79], [-1.68, 10.33, 15.14], [-4.1, -0.6, 16.2], [-3.24, 8.29, 16.24], [-5.07, 7.11, 16.86], [-2.53, 10.0, 16.86], [-1.83, 5.93, 17.48], [-0.97, 9.04, 17.52], [-3.39, -1.89, 18.58], [-4.21, 6.78, 18.93], [-1.56, 7.4, 19.98], [-0.71, 10.52, 20.03], [-2.5, 9.33, 20.66], [-5.03, 6.42, 20.66], [-4.18, 8.04, 21.38], [-3.53, -0.32, 21.53], [-0.83, 6.06, 22.35], [-1.19, 9.14, 22.53], [-3.31, -1.72, 24.0], [-2.48, 7.16, 23.97], [-4.21, 5.87, 23.83], [-1.69, 8.86, 24.41], [-0.86, 10.56, 24.86], [-0.06, 7.86, 24.76], [-2.25, 8.58, 26.22], [-6.67, 6.0, 7.55], [-9.07, -4.97, 8.62], [-8.25, -1.86, 8.57], [-9.99, -3.09, 9.34], [-7.51, -0.18, 9.21], [-6.79, 7.29, 9.86], [-5.95, -1.17, 9.8], [-8.35, -0.59, 10.95], [-9.25, -3.45, 11.38], [-6.61, -2.81, 12.41], [-5.78, 6.08, 12.45], [-7.6, -0.89, 13.08], [-10.14, -3.78, 13.08], [-9.43, -2.07, 13.69], [-8.57, -4.73, 13.74], [-5.92, 7.44, 14.79], [-6.75, -1.22, 15.14], [-9.17, -0.6, 16.2], [-8.31, -3.26, 16.24], [-10.14, -4.44, 16.86], [-7.6, -1.56, 16.86], [-6.89, 5.93, 17.48], [-6.04, -2.51, 17.52], [-8.46, -1.89, 18.58], [-9.28, -4.78, 18.93], [-6.63, 7.4, 19.98], [-5.78, -1.04, 20.03], [-7.56, -2.25, 20.65], [0.0, 0.67, 20.65], [-9.38, -3.42, 21.32], [-8.57, -0.38, 21.53], [-5.89, 6.05, 22.37], [-6.35, -2.51, 22.55], [-8.27, -1.69, 24.18], [-7.57, -4.4, 24.11], [-9.2, 5.69, 23.86], [-6.67, -2.73, 24.47], [-5.79, -1.04, 24.89], [-5.07, 7.76, 24.76], [-7.06, -2.91, 26.34], [-6.67, 0.22, 7.55], [-9.07, 0.81, 8.62], [-8.25, 3.91, 8.57], [-9.99, 2.68, 9.34], [-7.51, 5.6, 9.21], [-6.79, 1.51, 9.86], [-5.95, 4.61, 9.8], [-8.35, 5.18, 10.95], [-9.25, 2.33, 11.38], [-6.61, 2.97, 12.41], [-5.78, 0.3, 12.45], [-7.6, 4.89, 13.08], [-10.14, 2.0, 13.08], [-9.43, 3.7, 13.69], [-8.57, 1.04, 13.74], [-5.92, 1.67, 14.79], [-6.75, 4.55, 15.14], [-9.17, 5.18, 16.2], [-8.31, 2.52, 16.24], [-10.14, 1.33, 16.86], [-7.6, 4.22, 16.86], [-6.89, 0.15, 17.48], [-6.04, 3.27, 17.52], [-8.46, 3.89, 18.58], [-9.28, 1.0, 18.93], [-6.63, 1.62, 19.98], [-5.78, 4.74, 20.03], [-7.57, 3.56, 20.63], [0.03, 6.42, 20.65], [-9.24, 2.25, 21.39], [-8.6, 5.47, 21.46], [-5.98, 0.35, 22.34], [-7.48, 3.77, 22.98], [-8.33, 4.1, 25.39], [-7.53, 1.43, 24.52], [-9.26, 0.25, 23.79], [-6.73, 3.19, 24.72], [-5.9, 4.92, 24.93], [-5.12, 2.39, 23.99], [-6.04, 2.62, 26.42], [-4.4, 6.6, 43.05], [-6.8, 7.42, 41.41], [-6.31, 4.93, 39.48], [-4.37, 6.56, 37.59], [-6.78, 7.38, 35.94], [-6.31, 4.92, 33.48], [-4.37, 6.57, 31.99], [-6.77, 7.42, 29.71], [-6.3, 4.97, 28.2], [-7.29, -1.65, 43.05], [-9.7, -0.84, 41.41], [-9.21, -3.33, 39.48], [-7.27, -1.69, 37.59], [-9.68, -0.87, 35.94], [-9.2, -3.34, 33.48], [-7.27, -1.69, 32.0], [-9.7, -0.89, 29.62], [-9.19, -3.4, 28.17], [-2.95, -0.83, 43.05], [-5.35, -0.01, 41.41], [-4.86, -2.5, 39.48], [-2.93, -0.87, 37.59], [-5.34, -0.05, 35.94], [-4.86, -2.51, 33.48], [-2.92, -0.86, 31.99], [-5.36, -0.07, 29.65], [-4.81, -2.55, 28.18], [-0.05, 7.43, 43.05], [-2.46, 8.24, 41.41], [-1.97, 5.75, 39.48], [-0.03, 7.38, 37.59], [-2.44, 8.21, 35.94], [-1.96, 5.74, 33.48], [-0.04, 7.39, 31.99], [-2.39, 8.2, 29.67], [-1.95, 5.75, 28.12], [-5.84, 2.47, 43.05], [-8.25, 3.29, 41.41], [-7.76, 0.8, 39.48], [-5.82, 2.43, 37.59], [-8.23, 3.26, 35.94], [-7.75, 0.79, 33.48], [-5.83, 2.43, 31.99], [-8.19, 3.25, 29.65], [-7.76, 0.75, 28.14], [-1.5, 3.3, 43.05], [-3.91, 4.11, 41.41], [-3.42, 1.63, 39.48], [-1.48, 3.26, 37.59], [-3.89, 4.08, 35.94], [-3.41, 1.62, 33.48], [-1.48, 3.26, 31.99], [-3.87, 4.07, 29.6], [-3.44, 1.55, 28.14], [-8.74, 5.78, 43.05], [-1.01, 0.81, 41.41], [-0.52, 9.88, 39.48], [-8.72, 5.73, 37.59], [-0.99, 0.78, 35.94], [-0.52, 9.87, 33.48], [-8.71, 5.74, 32.0], [-1.02, 0.78, 29.67], [-0.46, 9.86, 28.19]], "largest_force_eV_per_A": 0.066}, "notes_on_the_results": {"warnings": ["Sb₂Te has few states at its Fermi level, which its faces, strain or doping can therefore move, and it's calculated without spin–orbit coupling. On this k-mesh its slab shows a gap of 0.12 eV, within which that level is unsure, and the standard errors allow half of it.", "The joined cell has rearranged, moving an atom of F in CaPtF₆ by 2.4 Å, and another search could end elsewhere.", "Alone, the slab of CaPtF₆ has rearranged, moving an atom of F by 1.5 Å. Its bare levels are that slab's, and the work is measured against it."]}, "run_times": ["structure search with the learned potential PET-MAD and D3 (223 atoms): 1,002 s on 16 vCPUs (AMD EPYC).", "r²SCAN+rVV10 potentials and edges of a bulk crystal in our DFT code (8 atoms): 10 s on 16 vCPUs (Intel Xeon).", "HSE06 band edges of a bulk crystal in our DFT code (8 atoms): 7 s on 16 vCPUs (AMD EPYC).", "r²SCAN+rVV10 relaxation of a slab in our DFT code, 5 runs (63 to 223 atoms): 67 to 1,539 s each on 16 vCPUs (AMD EPYC, Intel Xeon).", "r²SCAN+rVV10 single point of a slab in our DFT code, 2 runs (223 atoms): 563 to 994 s each on 60 vCPUs (AMD EPYC, Intel Xeon).", "r²SCAN+rVV10 single point of a slab in our DFT code, 3 runs (63 to 160 atoms): 30 to 386 s each on 16 vCPUs (AMD EPYC)."]}